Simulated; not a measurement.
{"series": "Local modes of P_S in zinc-blende ZnS, by charge", "what_changes": "the charge", "about": "These values are gathered from the members' own records, and the series may have further members that aren't given here. A pair of members is compared in the methods that have both. The methods disagree on it if two put it in opposite orders, each by more than any stated margin, and it's otherwise too close to tell if one is within that margin. Signs are counted likewise. A percentage is null where the mean size is within the margin. Agreement between methods doesn't show that they're right.", "quantities": [{"quantity": "the harmonic wavenumber of the highest local vibrational mode of the defect's light atoms and their neighbours, in cm⁻¹", "methods_and_checks": ["Plane-wave PAW DFT in VASP, by finite displacements, in cells of 64 to 224 sites. Each method relaxes the defect itself, on one fixed lattice. A mode counts as local only outside the host's phonon bands, so a defect with none may still vibrate faster than one whose mode lies in a gap between them. Another method's value is for the mode that is highest in r²SCAN, though it may not be that method's own highest. It's r²SCAN's value times their ratio, which may be from a smaller cell or fewer k-points. A small v is a vacancy. For modes of heavier atoms, r²SCAN passed a check against 45 measured lines in semiconductors, with none in an oxide. It found no mode for one. Its harmonic values of the rest were 2.0% off on average and 9% at worst, and its changes between defects in one host were 8% off, with the right sign in 269 of the 270 that were over 3%. HSE06 was about 2% off, and PBEsol and RPBE 3 to 4% too low."], "members": [{"member": "-1", "note": "In r²SCAN it lies 13% above the host's phonon bands. The light atom with the largest share is P (74%), which is nearest to Zn at 2.26 Å and Zn at 2.26 Å.", "r²SCAN": 396.0, "HSE06": 395.0, "PBEsol": 382.0, "RPBE": 393.0}, {"member": "0", "note": "In r²SCAN it lies in the gap between the host's phonon bands, from 219 to 274 cm⁻¹. The light atom with the largest share is P (28%), which is nearest to Zn at 2.32 Å and Zn at 2.32 Å. A small gap between its levels may soften it. It's sensitive to the cell's size.", "r²SCAN": 245.0, "PBEsol": 248.0, "RPBE": 264.0}, {"member": "+3", "note": "In r²SCAN it lies 25% above the host's phonon bands. The light atom with the largest share is P (60%), which is nearest to S at 2.17 Å and S at 2.19 Å.", "r²SCAN": 438.0, "HSE06": 466.0, "PBEsol": 432.0, "RPBE": 432.0}], "agreement": {"margin": 10.0, "all methods": {"on_each_member's_sign": {"agree": 3, "disagree": 0}, "on_each_pair's_order": {"agree": 3, "disagree": 0}}, "PBEsol against r²SCAN": {"on_each_member's_sign": {"agree": 3, "disagree": 0}, "on_each_pair's_order": {"agree": 3, "disagree": 0}, "mean_difference": -5.67, "mean_absolute_difference_as_percent_of_the_mean_size": 2.1, "mean_absolute_difference_in_changes_between_members_as_percent_of_their_mean_size": 8.8}, "RPBE against r²SCAN": {"on_each_member's_sign": {"agree": 3, "disagree": 0}, "on_each_pair's_order": {"agree": 3, "disagree": 0}, "mean_difference": 3.33, "mean_absolute_difference_as_percent_of_the_mean_size": 2.6, "mean_absolute_difference_in_changes_between_members_as_percent_of_their_mean_size": 13.0}, "HSE06 against r²SCAN": {"on_each_member's_sign": {"agree": 2, "disagree": 0}, "on_each_pair's_order": {"agree": 1, "disagree": 0}, "mean_difference": 13.5, "mean_absolute_difference_as_percent_of_the_mean_size": 3.5, "mean_absolute_difference_in_changes_between_members_as_percent_of_their_mean_size": 69.0}}}]}